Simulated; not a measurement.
{"material": "C2/m Gd₃BiO₃(001) on P-3m1 SrMg₂As₂(0001)", "family": "junctions of semiconductors and insulators", "design": {"substrate": "SrMg2As2", "film": "Gd3BiO3", "fit": 1}, "method": "One abrupt interface between two stoichiometric slabs in vacuum, at 0 K, with the film strained to the substrate. Indices are on the axes of each space group's standard setting. Each crystal was relaxed beforehand in r²SCAN+rVV10 in VASP. The learned potential PET-MAD ranked its faces and endings, and with D3 chose the arrangement, and but for magnetic metals and some other magnets set the film's thinning and inner displacements and each slab's far face, which DFT holds as they are. r²SCAN+rVV10 in our DFT code (PAW, 480 eV, dipole correction) relaxed up to 6 Å on each side of the interface, and the same atoms of each slab alone, for up to three pairs of endings. The values are those of the pair with the highest work of separation less the cost of its two cuts, which is the potential's less what the bare slabs gain in DFT. Band edges are those of the unstrained bulk crystals in HSE06, plus any spin–orbit shift from r²SCAN in VASP, lined up by the atoms' potentials in each slab's middle, and followed to the interface along any field there.", "check_against_measurements": {"summary": "The valence offsets were compared with published measurements on 103 pairs, whatever face was measured, and the conduction offsets on 40, many of them derived from measured gaps. They were 0.91 and 0.93 eV off (root mean square). Half of the valence offsets were within 0.38 eV, but 19 missed by over 1 eV, and the worst by 3.9 eV. Sorted afterwards, those with a face that is said to be made neutral by a partly filled plane, or with a warning of a field, did no better than predicting no change, and those with a gap of over 6 eV were about 1.2 eV off. The work and the dipole are unchecked. About a fifth of the library was added after this comparison: most of its magnets, ordered alloys and semimetals, every crystal of over 24 atoms, and those with Pr, Nd or a noble gas.", "properties": {"valence offset": {"bar": "missed, with a mean error in a change of 0.92 eV, against a bar of 0.35 and 1.76 for predicting no change", "least_change_taken_as_resolved": "0.95 eV"}, "conduction offset": {"bar": "missed, with a mean error in a change of 0.70 eV, against a bar of 0.35 and 1.42 for predicting no change", "least_change_taken_as_resolved": "0.95 eV"}}}, "known_limit": "Where our DFT code holds a lanthanide's 4f shell in the core, it uses pslibrary's PAW files with an added f projector. That projector was set by agreement with VASP, so a repeat in VASP isn't wholly independent.", "warnings": ["Spin–orbit coupling may close or invert Gd₃BiO₃'s gap, which these edges don't allow for, so they may be out by a few tenths of an eV.", "The 4f electrons of Gd are held in the core, as for a trivalent atom, by pslibrary's PAW files with an added f projector that was set by agreement with VASP.", "Nothing tests how far the two crystals would react in time, or whether this interface could be grown. Other faces, endings or oxygen contents can give very different values."], "caution": "Some of these results are doubtful; see the notes after them.", "substrate": {"formula": "SrMg2As2", "space_group": "P-3m1", "lattice_lengths_A": [4.402, 4.402, 7.389], "face": "(0001)", "cells_in_the_ending": 1, "outer_planes_before_relaxing": "Mg, As at 0.8 Å, Sr at 2.7 Å", "on_the_relaxed_bare_face": "each element's outermost atom lies at a depth of 0.0 Å for Mg, 0.6 Å for As and 2.6 Å for Sr", "hse06_gap_eV": 1.86, "r2scan_rvv10_gap_without_spin_orbit_coupling_eV": 1.7, "spin_orbit_coupling_included": true, "bare_ionisation_energy_eV": 4.19, "bare_electron_affinity_eV": 2.33}, "film": {"formula": "Gd3BiO3", "space_group": "C2/m", "lattice_lengths_A": [13.196, 3.935, 11.794], "face": "(001)", "cells_in_the_ending": 1, "outer_planes_before_relaxing": "Gd, O at 0.3 Å, Bi at 1.2 Å, GdO at 2.5 Å", "on_the_relaxed_bare_face": "each element's outermost atom lies at a depth of 0.0 Å for O, 0.1 Å for Gd and 0.9 Å for Bi", "note": "The lattice lengths are the unstrained crystal's, and the bare levels the strained film's.", "hse06_gap_eV": 0.62, "r2scan_rvv10_gap_without_spin_orbit_coupling_eV": 0.48, "spin_orbit_coupling_included": true, "bare_ionisation_energy_eV": 2.05, "bare_electron_affinity_eV": 1.42}, "fit": "4 cells of Gd₃BiO₃(001) on 6 of SrMg₂As₂(0001), with [010] along [1-100], in 100.7 Å² and 258 atoms; the film is strained by +0.1% and −3.1% in the plane and +2.0% along its normal", "values": {"valence_offset_eV": 1.2, "conduction_offset_eV": -0.04, "work_of_separation_J_per_m2": 1.16, "shortest_distance_across_A": 2.0, "interface_dipole_eV": -0.94, "alignment": "between types I and II, as the two conduction edges are nearly level"}, "standard_errors": {}, "definitions": {"valence_offset_eV": "The film's valence edge less the substrate's.", "conduction_offset_eV": "The film's conduction edge less the substrate's.", "work_of_separation_J_per_m2": "The energy to part the interface into two relaxed slabs, with the film still strained.", "shortest_distance_across_A": "The shortest distance between an atom of the substrate and one of the film.", "interface_dipole_eV": "How far joining raises the film's levels against the substrate's, from where a common vacuum level puts them."}, "search": ["the learned potential PET-MAD, with D3's dispersion, relaxed 32 placings, and has a work of separation of 1.18 J/m² for this one", "SrMg₂As₂ ends, before relaxing and in one cell of its face, in Mg, As at 0.8 Å, Sr at 2.7 Å", "Gd₃BiO₃ ends, before relaxing and in one cell of its face, in Gd, O at 0.3 Å, Bi at 1.2 Å, GdO at 2.5 Å", "the potential has no spin, and was given Y in place of Gd"], "other_endings": [], "bonding": "shortest distance across 2.00 Å (O–Mg, the film's atom first); contacts within 1.17 times their covalent radii and 0.7 Å of both atoms' shortest: O–Mg 4.0 per nm² at 2.00–2.12 Å, Gd–As 5.0 per nm² at 2.82–3.16 Å, Gd–Mg 3.0 per nm² at 3.24–3.49 Å, Bi–Mg 2.0 per nm² at 3.25–3.28 Å", "structure": {"cell_A": [[0.0, 7.624, 0.0], [-13.206, 0.0, 0.0], [0.0, 0.0, 64.8]], "symbols": "Mg As Sr As Mg Mg As Sr As Mg Mg As Sr As Mg Mg As Sr As Mg Mg As Sr As Mg Mg As Sr As Mg Mg As Sr As Mg Mg As Sr As Mg Mg As Sr As Mg Mg As Sr As Mg Mg As Sr As Mg Mg As Sr As Mg Mg As Sr As Mg Mg As Sr As Mg Mg As Sr As Mg Mg As Sr As Mg Mg As Sr As Mg Mg As Sr As Mg Gd O Bi Gd O Gd O O Gd O Gd Bi O Gd Gd O Bi Gd O Gd O O Gd O Gd Bi O Gd Gd O Bi Gd O Gd O O Gd O Gd Bi O Gd Gd O Bi Gd O Gd O O Gd O Gd Bi O Gd Gd O Bi Gd O Gd O O Gd O Gd Bi O Gd Gd O Bi Gd O Gd O O Gd O Gd Bi O Gd Gd O Bi Gd O Gd O O Gd O Gd Bi O Gd Gd O Bi Gd O Gd O O Gd O Gd Bi O Gd Gd O Bi Gd O Gd O O Gd O Gd Bi O Gd Gd O Bi Gd O Gd O O Gd O Gd Bi O Gd Gd O Bi Gd O Gd O O Gd O Gd Bi O Gd Gd O Bi Gd O Gd O O Gd O Gd Bi O Gd", "substrate_atoms": 90, "positions_from_the_learned_potential_A": [[-6.61, 1.27, 6.54], [-8.81, 2.54, 7.13], [-8.8, 0.0, 9.14], [-6.6, 1.27, 11.06], [-8.8, 2.54, 11.86], [-6.6, 1.27, 13.76], [-8.8, 2.54, 14.57], [-8.8, 7.62, 16.51], [-6.6, 1.27, 18.45], [-8.8, 2.54, 19.25], [-6.6, 1.27, 21.15], [-8.82, 2.53, 21.98], [-8.76, 7.54, 23.84], [-6.55, 1.02, 25.7], [-8.5, 2.39, 26.39], [-8.81, 5.09, 6.54], [-11.01, 6.36, 7.13], [-11.0, 3.82, 9.14], [-8.8, 5.08, 11.06], [-11.0, 6.35, 11.86], [-8.8, 5.08, 13.76], [-11.0, 6.35, 14.57], [-11.0, 3.81, 16.51], [-8.8, 5.08, 18.45], [-11.0, 6.35, 19.25], [-8.8, 5.08, 21.15], [-11.02, 6.34, 22.0], [-11.05, 3.7, 23.87], [-8.85, 4.89, 25.8], [-11.04, 6.12, 26.35], [-2.21, 1.27, 6.54], [-4.4, 2.54, 7.13], [-4.4, 0.0, 9.14], [-2.2, 1.27, 11.06], [-4.4, 2.54, 11.86], [-2.2, 1.27, 13.76], [-4.4, 2.54, 14.57], [-4.4, 0.0, 16.51], [-2.2, 1.27, 18.45], [-4.4, 2.54, 19.25], [-2.2, 1.27, 21.15], [-4.39, 2.53, 21.97], [-4.33, 7.58, 23.93], [-2.06, 1.56, 26.03], [-4.72, 2.65, 26.54], [-4.41, 5.09, 6.54], [-6.61, 6.36, 7.13], [-6.6, 3.82, 9.14], [-4.4, 5.08, 11.06], [-6.6, 6.35, 11.86], [-4.4, 5.08, 13.76], [-6.6, 6.35, 14.57], [-6.6, 3.81, 16.51], [-4.4, 5.08, 18.45], [-6.6, 6.35, 19.25], [-4.4, 5.08, 21.15], [-6.59, 6.35, 21.94], [-6.58, 3.82, 23.8], [-4.51, 5.13, 25.82], [-6.67, 6.25, 26.98], [-11.01, 1.27, 6.54], [-0.0, 2.54, 7.13], [-13.2, 0.0, 9.14], [-11.0, 1.27, 11.06], [-13.21, 2.54, 11.86], [-11.0, 1.27, 13.76], [-13.21, 2.54, 14.57], [0.0, 0.0, 16.51], [-11.0, 1.27, 18.45], [-13.21, 2.54, 19.25], [-11.0, 1.27, 21.15], [-0.01, 2.56, 21.97], [-0.03, 0.12, 23.84], [-10.89, 1.1, 26.07], [-0.14, 3.4, 27.25], [-0.0, 5.09, 6.54], [-2.2, 6.36, 7.13], [-2.2, 3.82, 9.14], [-0.0, 5.08, 11.06], [-2.2, 6.35, 11.86], [-0.0, 5.08, 13.76], [-2.2, 6.35, 14.57], [-2.2, 3.81, 16.51], [-0.0, 5.08, 18.45], [-2.2, 6.35, 19.25], [-0.0, 5.08, 21.15], [-2.19, 6.37, 21.95], [-2.25, 3.92, 23.94], [-0.25, 5.48, 25.84], [-0.04, 0.23, 27.37], [-9.31, 0.3, 58.24], [-10.29, 2.2, 58.26], [-0.25, 0.29, 57.5], [-11.25, 2.2, 56.26], [-10.01, 0.3, 56.04], [-1.4, 2.21, 55.0], [-12.32, 2.21, 54.21], [-1.5, 0.3, 53.82], [-12.43, 0.3, 53.01], [-10.46, 0.28, 52.0], [-9.3, 2.18, 51.88], [-0.33, 2.22, 50.65], [-9.96, 2.22, 49.74], [-11.04, 0.35, 49.39], [-8.38, 2.14, 48.12], [-9.46, 0.28, 47.78], [-12.49, 2.15, 46.87], [-10.13, 0.31, 45.64], [-8.96, 2.21, 45.53], [-0.39, 0.28, 44.51], [-11.32, 0.28, 43.64], [-0.55, 2.2, 43.32], [-11.48, 2.21, 42.45], [-9.5, 2.19, 41.44], [-8.34, 0.28, 41.32], [-12.59, 0.32, 40.09], [-9.01, 0.31, 39.18], [-10.09, 2.26, 38.84], [-0.83, 2.14, 37.56], [-8.51, 2.18, 37.22], [-11.53, 0.24, 36.32], [-9.17, 2.22, 35.08], [-1.41, 2.21, 34.97], [-12.65, 2.18, 33.95], [-10.33, 2.2, 33.13], [-12.65, 0.28, 32.78], [-10.44, 0.31, 31.96], [-8.47, 0.39, 30.89], [-0.68, 0.14, 30.87], [-11.66, 2.29, 29.6], [-1.44, 7.55, 28.82], [-9.26, 0.38, 28.57], [-2.71, 6.02, 58.24], [-3.69, 0.3, 58.26], [-6.86, 6.01, 57.5], [-4.65, 0.3, 56.26], [-3.41, 6.02, 56.04], [-8.0, 0.3, 55.0], [-5.72, 0.3, 54.21], [-8.1, 6.02, 53.82], [-5.83, 6.02, 53.01], [-3.85, 6.0, 52.0], [-2.7, 0.28, 51.88], [-6.94, 0.32, 50.65], [-3.36, 0.31, 49.74], [-4.44, 6.07, 49.39], [-1.78, 0.24, 48.12], [-2.86, 5.99, 47.78], [-5.88, 0.24, 46.87], [-3.52, 6.03, 45.64], [-2.36, 0.31, 45.53], [-7.0, 5.99, 44.51], [-4.72, 5.99, 43.64], [-7.16, 0.3, 43.32], [-4.87, 0.3, 42.45], [-2.9, 0.28, 41.44], [-1.74, 6.0, 41.32], [-5.98, 6.04, 40.09], [-2.4, 6.03, 39.18], [-3.48, 0.35, 38.84], [-7.43, 0.24, 37.56], [-1.91, 0.28, 37.22], [-4.93, 5.96, 36.32], [-2.57, 0.31, 35.08], [-8.01, 0.31, 34.97], [-6.04, 0.28, 33.95], [-3.79, 0.27, 33.17], [-6.15, 6.0, 32.76], [-3.8, 5.98, 32.0], [-1.65, 5.94, 31.6], [-7.22, 6.11, 30.75], [-4.9, 0.15, 29.5], [-7.96, 6.2, 28.66], [-2.51, 5.8, 27.82], [-9.31, 4.11, 58.24], [-10.29, 6.01, 58.26], [-0.25, 4.1, 57.5], [-11.25, 6.02, 56.26], [-10.01, 4.11, 56.04], [-1.4, 6.02, 55.0], [-12.32, 6.02, 54.21], [-1.5, 4.11, 53.82], [-12.43, 4.11, 53.01], [-10.46, 4.1, 52.0], [-9.3, 6.0, 51.88], [-0.33, 6.04, 50.65], [-9.96, 6.03, 49.74], [-11.04, 4.16, 49.39], [-8.38, 5.95, 48.12], [-9.46, 4.09, 47.78], [-12.49, 5.96, 46.87], [-10.13, 4.13, 45.64], [-8.96, 6.03, 45.53], [-0.39, 4.09, 44.51], [-11.32, 4.09, 43.64], [-0.55, 6.02, 43.32], [-11.48, 6.02, 42.45], [-9.5, 6.0, 41.44], [-8.34, 4.09, 41.32], [-12.59, 4.13, 40.09], [-9.01, 4.13, 39.18], [-10.09, 6.07, 38.84], [-0.83, 5.95, 37.56], [-8.51, 5.99, 37.22], [-11.53, 4.06, 36.32], [-9.17, 6.03, 35.08], [-1.41, 6.03, 34.97], [-12.65, 5.99, 33.95], [-10.33, 6.02, 33.13], [-12.68, 4.08, 32.77], [-10.44, 4.1, 31.98], [-8.43, 4.18, 30.91], [-0.75, 4.08, 30.82], [-11.59, 5.98, 29.56], [-1.51, 4.0, 28.71], [-9.16, 4.32, 28.63], [-2.71, 2.2, 58.24], [-3.69, 4.11, 58.26], [-6.86, 2.2, 57.5], [-4.65, 4.11, 56.26], [-3.41, 2.2, 56.04], [-8.0, 4.11, 55.0], [-5.72, 4.11, 54.21], [-8.1, 2.2, 53.82], [-5.83, 2.21, 53.01], [-3.85, 2.19, 52.0], [-2.7, 4.09, 51.88], [-6.94, 4.13, 50.65], [-3.36, 4.13, 49.74], [-4.44, 2.26, 49.39], [-1.78, 4.05, 48.12], [-2.86, 2.18, 47.78], [-5.88, 4.06, 46.87], [-3.52, 2.22, 45.64], [-2.36, 4.12, 45.53], [-7.0, 2.18, 44.51], [-4.72, 2.18, 43.64], [-7.16, 4.11, 43.32], [-4.87, 4.11, 42.45], [-2.9, 4.1, 41.44], [-1.74, 2.18, 41.32], [-5.98, 2.22, 40.09], [-2.4, 2.22, 39.18], [-3.48, 4.16, 38.84], [-7.43, 4.05, 37.56], [-1.91, 4.09, 37.22], [-4.93, 2.15, 36.32], [-2.57, 4.13, 35.08], [-8.01, 4.12, 34.97], [-6.04, 4.09, 33.95], [-3.79, 4.06, 33.17], [-6.19, 2.18, 32.7], [-3.89, 2.16, 31.99], [-1.83, 2.09, 31.07], [-7.23, 2.27, 30.61], [-4.87, 4.1, 29.55], [-8.27, 2.33, 28.54], [-2.47, 1.95, 28.77]], "relaxed_positions_A": [[-6.61, 1.27, 6.54], [-8.81, 2.54, 7.13], [-8.8, 0.0, 9.14], [-6.6, 1.27, 11.06], [-8.8, 2.54, 11.86], [-6.6, 1.27, 13.76], [-8.8, 2.54, 14.57], [-8.8, 7.62, 16.51], [-6.6, 1.27, 18.45], [-8.8, 2.54, 19.25], [-6.6, 1.27, 21.15], [-8.82, 2.53, 21.97], [-8.76, 7.53, 23.85], [-6.56, 1.05, 25.68], [-8.51, 2.4, 26.41], [-8.81, 5.09, 6.54], [-11.01, 6.36, 7.13], [-11.0, 3.82, 9.14], [-8.8, 5.08, 11.06], [-11.0, 6.35, 11.86], [-8.8, 5.08, 13.76], [-11.0, 6.35, 14.57], [-11.0, 3.81, 16.51], [-8.8, 5.08, 18.45], [-11.0, 6.35, 19.25], [-8.8, 5.08, 21.15], [-11.02, 6.34, 21.98], [-11.07, 3.71, 23.89], [-8.86, 4.91, 25.8], [-11.06, 6.13, 26.36], [-2.21, 1.27, 6.54], [-4.4, 2.54, 7.13], [-4.4, 0.0, 9.14], [-2.2, 1.27, 11.06], [-4.4, 2.54, 11.86], [-2.2, 1.27, 13.76], [-4.4, 2.54, 14.57], [-4.4, 0.0, 16.51], [-2.2, 1.27, 18.45], [-4.4, 2.54, 19.25], [-2.2, 1.27, 21.15], [-4.39, 2.54, 21.96], [-4.31, 7.6, 23.96], [-2.09, 1.57, 26.03], [-4.79, 2.68, 26.65], [-4.41, 5.09, 6.54], [-6.61, 6.36, 7.13], [-6.6, 3.82, 9.14], [-4.4, 5.08, 11.06], [-6.6, 6.35, 11.86], [-4.4, 5.08, 13.76], [-6.6, 6.35, 14.57], [-6.6, 3.81, 16.51], [-4.4, 5.08, 18.45], [-6.6, 6.35, 19.25], [-4.4, 5.08, 21.15], [-6.59, 6.35, 21.94], [-6.58, 3.81, 23.82], [-4.53, 5.13, 25.8], [-6.64, 6.27, 26.99], [-11.01, 1.27, 6.54], [-0.0, 2.54, 7.13], [-13.2, 0.0, 9.14], [-11.0, 1.27, 11.06], [-13.21, 2.54, 11.86], [-11.0, 1.27, 13.76], [-13.21, 2.54, 14.57], [0.0, 0.0, 16.51], [-11.0, 1.27, 18.45], [-13.21, 2.54, 19.25], [-11.0, 1.27, 21.15], [-0.02, 2.56, 21.96], [-0.03, 0.12, 23.85], [-10.9, 1.11, 26.03], [-0.12, 3.44, 27.32], [-0.0, 5.09, 6.54], [-2.2, 6.36, 7.13], [-2.2, 3.82, 9.14], [0.0, 5.08, 11.06], [-2.2, 6.35, 11.86], [0.0, 5.08, 13.76], [-2.2, 6.35, 14.57], [-2.2, 3.81, 16.51], [0.0, 5.08, 18.45], [-2.2, 6.35, 19.25], [0.0, 5.08, 21.15], [-2.19, 6.37, 21.95], [-2.26, 3.92, 23.97], [-0.24, 5.47, 25.83], [-0.05, 0.21, 27.37], [-9.28, 0.29, 58.34], [-10.26, 2.19, 58.36], [-0.22, 0.28, 57.6], [-11.22, 2.19, 56.35], [-9.98, 0.29, 56.14], [-1.36, 2.2, 55.1], [-12.29, 2.2, 54.31], [-1.47, 0.29, 53.92], [-12.4, 0.29, 53.11], [-10.42, 0.27, 52.1], [-9.27, 2.17, 51.98], [-0.3, 2.21, 50.74], [-9.93, 2.21, 49.84], [-11.01, 0.34, 49.49], [-8.35, 2.13, 48.22], [-9.43, 0.27, 47.87], [-12.45, 2.14, 46.97], [-10.1, 0.3, 45.74], [-8.93, 2.2, 45.63], [-0.36, 0.27, 44.6], [-11.29, 0.27, 43.74], [-0.52, 2.19, 43.42], [-11.44, 2.19, 42.55], [-9.47, 2.18, 41.54], [-8.31, 0.27, 41.42], [-12.55, 0.31, 40.19], [-8.97, 0.3, 39.28], [-10.05, 2.25, 38.93], [-0.79, 2.13, 37.66], [-8.48, 2.17, 37.32], [-11.5, 0.23, 36.41], [-9.14, 2.21, 35.18], [-1.37, 2.2, 35.07], [-12.61, 2.17, 34.04], [-10.26, 2.19, 33.18], [-12.63, 0.27, 32.85], [-10.41, 0.3, 31.99], [-8.45, 0.37, 30.87], [-0.66, 0.14, 30.93], [-11.65, 2.23, 29.64], [-1.4, 7.55, 28.82], [-9.25, 0.35, 28.56], [-2.67, 6.01, 58.34], [-3.65, 0.29, 58.36], [-6.82, 6.0, 57.6], [-4.62, 0.29, 56.35], [-3.38, 6.01, 56.14], [-7.97, 0.29, 55.1], [-5.68, 0.29, 54.31], [-8.07, 6.01, 53.92], [-5.79, 6.01, 53.11], [-3.82, 5.99, 52.1], [-2.66, 0.27, 51.98], [-6.9, 0.31, 50.74], [-3.32, 0.3, 49.84], [-4.4, 6.06, 49.49], [-1.75, 0.23, 48.22], [-2.83, 5.98, 47.87], [-5.85, 0.23, 46.97], [-3.49, 6.02, 45.74], [-2.33, 0.3, 45.63], [-6.96, 5.98, 44.6], [-4.69, 5.98, 43.74], [-7.12, 0.29, 43.42], [-4.84, 0.29, 42.55], [-2.87, 0.27, 41.54], [-1.71, 5.99, 41.42], [-5.95, 6.03, 40.19], [-2.37, 6.02, 39.28], [-3.45, 0.34, 38.93], [-7.4, 0.23, 37.66], [-1.87, 0.27, 37.32], [-4.9, 5.95, 36.41], [-2.54, 0.3, 35.18], [-7.98, 0.3, 35.07], [-6.01, 0.27, 34.04], [-3.75, 0.25, 33.24], [-6.15, 5.98, 32.82], [-3.8, 5.97, 32.03], [-1.63, 5.93, 31.67], [-7.17, 6.08, 30.76], [-4.86, 0.18, 29.58], [-7.91, 6.17, 28.63], [-2.6, 5.81, 27.9], [-9.28, 4.1, 58.34], [-10.26, 6.0, 58.36], [-0.22, 4.09, 57.6], [-11.22, 6.01, 56.35], [-9.98, 4.1, 56.14], [-1.36, 6.01, 55.1], [-12.29, 6.01, 54.31], [-1.47, 4.1, 53.92], [-12.4, 4.1, 53.11], [-10.42, 4.09, 52.1], [-9.27, 5.99, 51.98], [-0.3, 6.03, 50.74], [-9.93, 6.02, 49.84], [-11.01, 4.15, 49.49], [-8.35, 5.94, 48.22], [-9.43, 4.08, 47.87], [-12.45, 5.95, 46.97], [-10.1, 4.12, 45.74], [-8.93, 6.02, 45.63], [-0.36, 4.08, 44.6], [-11.29, 4.08, 43.74], [-0.52, 6.0, 43.42], [-11.44, 6.01, 42.55], [-9.47, 5.99, 41.54], [-8.31, 4.08, 41.42], [-12.55, 4.12, 40.19], [-8.97, 4.12, 39.28], [-10.05, 6.06, 38.93], [-0.79, 5.94, 37.66], [-8.48, 5.98, 37.32], [-11.5, 4.05, 36.41], [-9.14, 6.02, 35.18], [-1.37, 6.02, 35.07], [-12.61, 5.98, 34.04], [-10.27, 6.01, 33.17], [-12.65, 4.07, 32.82], [-10.43, 4.09, 32.02], [-8.42, 4.15, 30.89], [-0.72, 4.09, 30.86], [-11.57, 6.03, 29.61], [-1.47, 4.01, 28.72], [-9.19, 4.3, 28.67], [-2.67, 2.19, 58.34], [-3.65, 4.1, 58.36], [-6.82, 2.19, 57.6], [-4.62, 4.1, 56.35], [-3.38, 2.19, 56.14], [-7.97, 4.1, 55.1], [-5.68, 4.1, 54.31], [-8.07, 2.19, 53.92], [-5.79, 2.19, 53.11], [-3.82, 2.18, 52.1], [-2.66, 4.08, 51.98], [-6.9, 4.12, 50.74], [-3.32, 4.12, 49.84], [-4.4, 2.25, 49.49], [-1.75, 4.04, 48.22], [-2.83, 2.17, 47.87], [-5.85, 4.05, 46.97], [-3.49, 2.21, 45.74], [-2.33, 4.11, 45.63], [-6.96, 2.17, 44.6], [-4.69, 2.17, 43.74], [-7.12, 4.1, 43.42], [-4.84, 4.1, 42.55], [-2.87, 4.09, 41.54], [-1.71, 2.17, 41.42], [-5.95, 2.21, 40.19], [-2.37, 2.21, 39.28], [-3.45, 4.15, 38.93], [-7.4, 4.04, 37.66], [-1.87, 4.08, 37.32], [-4.9, 2.14, 36.41], [-2.54, 4.12, 35.18], [-7.98, 4.11, 35.07], [-6.01, 4.08, 34.04], [-3.76, 4.05, 33.24], [-6.18, 2.17, 32.75], [-3.88, 2.15, 32.05], [-1.82, 2.1, 31.11], [-7.17, 2.24, 30.62], [-4.81, 4.05, 29.6], [-8.25, 2.32, 28.51], [-2.48, 1.96, 28.8]], "largest_force_eV_per_A": 0.03}, "notes_on_the_results": {"warnings": ["The joined cell has rearranged, moving an atom of Mg in SrMg₂As₂ by 2.7 Å, and another search could end elsewhere."]}, "run_times": ["structure search with the learned potential PET-MAD and D3 (258 atoms): 412 s on 16 vCPUs (AMD EPYC).", "r²SCAN+rVV10 potentials and edges of a bulk crystal in our DFT code (5 atoms): 5 s on 16 vCPUs (AMD EPYC).", "HSE06 band edges of a bulk crystal in our DFT code (5 atoms): 12 s on 16 vCPUs (AMD EPYC).", "r²SCAN+rVV10 potentials and edges of a bulk crystal in our DFT code (14 atoms): 13 s on 16 vCPUs (Intel Xeon).", "HSE06 band edges of a bulk crystal in our DFT code (14 atoms): 165 s on 16 vCPUs (Intel Xeon).", "r²SCAN+rVV10 relaxation of a slab in our DFT code, 2 runs (258 atoms): 1,008 to 3,729 s each on 60 vCPUs (Intel Xeon).", "r²SCAN+rVV10 single point of a slab in our DFT code (258 atoms): 4,908 s on 60 vCPUs (Intel Xeon).", "r²SCAN+rVV10 relaxation of a slab in our DFT code (90 atoms): 74 s on 16 vCPUs (AMD EPYC).", "r²SCAN+rVV10 single point of a slab in our DFT code (90 atoms): 95 s on 16 vCPUs (AMD EPYC).", "r²SCAN+rVV10 relaxation of a slab in our DFT code (168 atoms): 2,886 s on 16 vCPUs (Intel Xeon).", "r²SCAN+rVV10 single point of a slab in our DFT code (168 atoms): 2,075 s on 16 vCPUs (Intel Xeon)."]}